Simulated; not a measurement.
{"material": "F-43m CuCl(110) on P4₂/mnm MgF₂(110)", "family": "junctions of semiconductors and insulators", "design": {"substrate": "MgF2", "film": "CuCl", "fit": 1}, "method": "One abrupt interface between two stoichiometric slabs in vacuum, at 0 K, with the film strained to the substrate. Indices are on the axes of each space group's standard setting. Each crystal was relaxed beforehand in r²SCAN+rVV10 in VASP. The learned potential PET-MAD ranked its faces and endings, and with D3 chose the arrangement, and but for magnetic metals and some other magnets set the film's thinning and inner displacements and each slab's far face, which DFT holds as they are. r²SCAN+rVV10 in our DFT code (PAW, 480 eV, dipole correction) relaxed up to 6 Å on each side of the interface, and the same atoms of each slab alone, for up to three pairs of endings. The values are those of the pair with the highest work of separation less the cost of its two cuts, which is the potential's less what the bare slabs gain in DFT. Band edges are those of the unstrained bulk crystals in HSE06, plus any spin–orbit shift from r²SCAN in VASP, lined up by the atoms' potentials in each slab's middle, and followed to the interface along any field there.", "check_against_measurements": {"summary": "The valence offsets were compared with published measurements on 103 pairs, whatever face was measured, and the conduction offsets on 40, many of them derived from measured gaps. They were 0.91 and 0.93 eV off (root mean square). Half of the valence offsets were within 0.38 eV, but 19 missed by over 1 eV, and the worst by 3.9 eV. Sorted afterwards, those with a face that is said to be made neutral by a partly filled plane, or with a warning of a field, did no better than predicting no change, and those with a gap of over 6 eV were about 1.2 eV off. The work and the dipole are unchecked. About a fifth of the library was added after this comparison: most of its magnets, ordered alloys and semimetals, every crystal of over 24 atoms, and those with Pr, Nd or a noble gas.", "properties": {"valence offset": {"bar": "missed, with a mean error in a change of 0.92 eV, against a bar of 0.35 and 1.76 for predicting no change", "least_change_taken_as_resolved": "0.95 eV"}, "conduction offset": {"bar": "missed, with a mean error in a change of 0.70 eV, against a bar of 0.35 and 1.42 for predicting no change", "least_change_taken_as_resolved": "0.95 eV"}}}, "known_limit": "Our DFT code often warns that a k-mesh, which is shifted off Γ, lacks the crystal's symmetry. For 107 bulk crystals with that warning, the HSE06 gaps were within 0.1 eV of VASP's. Its effect on the slabs is untested.", "warnings": ["Nothing tests how far the two crystals would react in time, or whether this interface could be grown. Other faces, endings or oxygen contents can give very different values."], "substrate": {"formula": "MgF2", "space_group": "P4_2/mnm", "lattice_lengths_A": [4.586, 4.586, 3.027], "face": "(110)", "cells_in_the_ending": 1, "outer_planes_before_relaxing": "F, Mg₂F₂ at 1.3 Å, F at 2.6 Å", "on_the_relaxed_bare_face": "each element's outermost atom lies at a depth of 0.0 Å for F and 1.1 Å for Mg", "hse06_gap_eV": 9.63, "r2scan_rvv10_gap_without_spin_orbit_coupling_eV": 8.14, "spin_orbit_coupling_included": false, "bare_ionisation_energy_eV": 11.38, "bare_electron_affinity_eV": 1.75}, "film": {"formula": "CuCl", "space_group": "F-43m", "lattice_lengths_A": [5.329, 5.329, 5.329], "face": "(110)", "cells_in_the_ending": 1, "outer_planes_before_relaxing": "CuCl, CuCl at 1.9 Å", "on_the_relaxed_bare_face": "each element's outermost atom lies at a depth of 0.0 Å for Cl and 1.1 Å for Cu", "note": "The lattice lengths are the unstrained crystal's, and the bare levels the strained film's.", "hse06_gap_eV": 2.36, "r2scan_rvv10_gap_without_spin_orbit_coupling_eV": 0.94, "spin_orbit_coupling_included": true, "bare_ionisation_energy_eV": 5.9, "bare_electron_affinity_eV": 3.53}, "fit": "3 cells of CuCl(110) on 3 of MgF₂(110), with [1-1-2] along [1-10], in 58.9 Å² and 180 atoms; the film is strained by −0.6% and −1.6% in the plane and +1.4% along its normal", "values": {"valence_offset_eV": 5.41, "conduction_offset_eV": -1.86, "work_of_separation_J_per_m2": 0.23, "shortest_distance_across_A": 2.18, "interface_dipole_eV": -0.07, "alignment": "straddling (type I), with the lower conduction edge in CuCl and the higher valence edge in CuCl"}, "standard_errors": {}, "definitions": {"valence_offset_eV": "The film's valence edge less the substrate's.", "conduction_offset_eV": "The film's conduction edge less the substrate's.", "work_of_separation_J_per_m2": "The energy to part the interface into two relaxed slabs, with the film still strained.", "shortest_distance_across_A": "The shortest distance between an atom of the substrate and one of the film.", "interface_dipole_eV": "How far joining raises the film's levels against the substrate's, from where a common vacuum level puts them."}, "search": ["the learned potential PET-MAD, with D3's dispersion, relaxed 32 placings, and has a work of separation of 0.25 J/m² for this one", "MgF₂ ends, before relaxing and in one cell of its face, in F, Mg₂F₂ at 1.3 Å, F at 2.6 Å", "CuCl ends, before relaxing and in one cell of its face, in CuCl, CuCl at 1.9 Å"], "other_endings": [], "bonding": "shortest distance across 2.18 Å (Cu–F, the film's atom first); contacts within 1.17 times their covalent radii and 0.7 Å of both atoms' shortest: Cu–F 1.7 per nm² at 2.18 Å, Cl–Mg 1.7 per nm² at 2.70 Å", "structure": {"cell_A": [[0.0, 6.486, 0.0], [-9.08, 0.0, 0.0], [0.0, 0.0, 56.0]], "symbols": "F Mg Mg F F F F Mg Mg F F F F Mg Mg F F F F Mg Mg F F F F Mg Mg F F F F Mg Mg F F F F Mg Mg F F F F Mg Mg F F F F Mg Mg F F F F Mg Mg F F F F Mg Mg F F F F Mg Mg F F F F Mg Mg F F F F Mg Mg F F F F Mg Mg F F F F Mg Mg F F F F Mg Mg F F F F Mg Mg F F F Cu Cl Cu Cl Cu Cl Cu Cl Cu Cl Cu Cl Cu Cl Cu Cl Cu Cl Cu Cl Cu Cl Cu Cl Cu Cl Cu Cl Cu Cl Cu Cl Cu Cl Cu Cl Cu Cl Cu Cl Cu Cl Cu Cl Cu Cl Cu Cl Cu Cl Cu Cl Cu Cl Cu Cl Cu Cl Cu Cl Cu Cl Cu Cl Cu Cl Cu Cl Cu Cl Cu Cl", "substrate_atoms": 108, "positions_from_the_learned_potential_A": [[-6.06, 0.01, 7.17], [-6.05, 3.24, 8.58], [-4.54, 0.0, 8.32], [-4.54, 2.02, 8.37], [-4.54, 4.47, 8.36], [-6.06, 6.48, 9.73], [-6.05, 3.25, 10.49], [-6.05, 0.0, 11.7], [-4.54, 3.24, 11.78], [-4.54, 5.2, 11.74], [-4.54, 1.29, 11.73], [-6.05, 3.24, 13.03], [-6.05, 0.0, 13.72], [-6.05, 3.24, 15.0], [-4.54, 0.0, 15.0], [-4.54, 1.96, 15.0], [-4.54, 4.52, 15.0], [-6.05, 0.0, 16.28], [-6.05, 3.24, 16.96], [-6.05, 0.0, 18.24], [-4.54, 3.24, 18.24], [-4.54, 5.21, 18.24], [-4.54, 1.28, 18.24], [-6.05, 3.24, 19.52], [-6.05, 0.0, 20.2], [-6.05, 3.25, 21.5], [-4.53, 0.0, 21.46], [-4.54, 1.96, 21.5], [-4.53, 4.53, 21.51], [-6.06, 0.0, 22.73], [-6.04, 3.24, 23.47], [-6.06, 6.47, 24.63], [-4.53, 3.27, 24.84], [-4.54, 5.26, 24.77], [-4.58, 1.28, 24.84], [-6.01, 3.42, 26.01], [-3.03, 0.01, 7.17], [-3.02, 3.24, 8.58], [-1.52, 0.0, 8.32], [-1.51, 2.02, 8.37], [-1.51, 4.47, 8.36], [-3.03, 6.48, 9.73], [-3.03, 3.25, 10.49], [-3.03, 0.0, 11.7], [-1.51, 3.24, 11.78], [-1.51, 5.2, 11.74], [-1.51, 1.29, 11.73], [-3.03, 3.24, 13.03], [-3.03, 0.0, 13.72], [-3.03, 3.24, 15.0], [-1.51, 0.0, 15.0], [-1.51, 1.96, 15.0], [-1.51, 4.52, 15.0], [-3.03, 0.0, 16.28], [-3.03, 3.24, 16.96], [-3.03, 0.0, 18.24], [-1.51, 3.24, 18.24], [-1.51, 5.21, 18.24], [-1.51, 1.28, 18.24], [-3.03, 3.24, 19.52], [-3.03, 0.0, 20.2], [-3.03, 3.24, 21.5], [-1.52, 0.0, 21.47], [-1.51, 1.96, 21.51], [-1.52, 4.53, 21.52], [-3.03, 0.02, 22.78], [-3.02, 3.22, 23.5], [-3.05, 0.03, 24.73], [-1.5, 3.23, 24.79], [-1.52, 5.23, 24.82], [-1.52, 1.24, 24.86], [-2.98, 3.33, 26.09], [-0.0, 0.01, 7.17], [-9.08, 3.24, 8.58], [-7.57, 0.0, 8.32], [-7.56, 2.02, 8.37], [-7.56, 4.47, 8.36], [-0.0, 6.48, 9.73], [-0.0, 3.25, 10.49], [-9.08, 0.0, 11.7], [-7.57, 3.24, 11.78], [-7.57, 5.2, 11.74], [-7.57, 1.29, 11.73], [0.0, 3.24, 13.03], [0.0, 0.0, 13.72], [0.0, 3.24, 15.0], [-7.57, 0.0, 15.0], [-7.57, 1.96, 15.0], [-7.57, 4.52, 15.0], [0.0, 0.0, 16.28], [0.0, 3.24, 16.96], [0.0, 0.0, 18.24], [-7.57, 3.24, 18.24], [-7.57, 5.21, 18.24], [-7.57, 1.28, 18.24], [0.0, 3.24, 19.52], [0.0, 0.0, 20.2], [-9.07, 3.25, 21.5], [-7.57, 0.0, 21.45], [-7.57, 1.96, 21.5], [-7.57, 4.53, 21.5], [-9.08, 0.01, 22.77], [-9.06, 3.25, 23.48], [-0.01, 0.0, 24.7], [-7.52, 3.24, 24.85], [-7.59, 5.24, 24.84], [-7.54, 1.23, 24.85], [-0.01, 3.05, 26.0], [-2.78, 1.57, 47.74], [-0.82, 1.12, 48.83], [-3.37, 3.96, 46.77], [-3.91, 6.41, 46.66], [-2.96, 1.31, 45.19], [-0.72, 1.25, 44.62], [-2.9, 4.64, 42.91], [-3.62, 0.35, 42.91], [-2.9, 1.4, 41.0], [-0.6, 1.43, 41.0], [-2.9, 4.64, 39.09], [-3.62, 0.35, 39.08], [-2.9, 1.4, 37.17], [-0.6, 1.43, 37.17], [-2.9, 4.64, 35.26], [-3.62, 0.35, 35.26], [-2.9, 1.4, 33.35], [-0.6, 1.43, 33.35], [-2.74, 4.8, 31.56], [-3.75, 0.33, 31.5], [-3.33, 1.31, 29.46], [-0.92, 1.53, 29.59], [-2.3, 4.43, 27.82], [-3.45, 0.07, 27.47], [-5.81, 3.74, 47.74], [-3.84, 3.28, 48.83], [-6.4, 6.12, 46.77], [-6.94, 2.08, 46.66], [-5.99, 3.48, 45.19], [-3.75, 3.41, 44.62], [-5.93, 0.32, 42.91], [-6.65, 2.51, 42.91], [-5.93, 3.56, 41.0], [-3.62, 3.59, 41.0], [-5.93, 0.32, 39.09], [-6.65, 2.51, 39.08], [-5.93, 3.56, 37.17], [-3.62, 3.59, 37.17], [-5.93, 0.32, 35.26], [-6.65, 2.51, 35.26], [-5.93, 3.56, 33.35], [-3.62, 3.59, 33.35], [-6.41, 0.27, 31.18], [-6.55, 2.47, 31.5], [-5.5, 2.88, 29.02], [-3.51, 3.64, 29.56], [-5.41, 0.37, 28.5], [-7.12, 1.8, 28.06], [-8.83, 5.9, 47.74], [-6.87, 5.44, 48.83], [-0.34, 1.79, 46.77], [-0.88, 4.24, 46.66], [-9.02, 5.64, 45.19], [-6.77, 5.57, 44.62], [-8.96, 2.48, 42.91], [-0.6, 4.67, 42.91], [-8.96, 5.73, 41.0], [-6.65, 5.75, 41.0], [-8.96, 2.48, 39.09], [-0.6, 4.67, 39.08], [-8.96, 5.73, 37.17], [-6.65, 5.75, 37.17], [-8.96, 2.48, 35.26], [-0.6, 4.67, 35.26], [-8.96, 5.73, 33.35], [-6.65, 5.75, 33.35], [-8.64, 1.74, 31.34], [-0.52, 4.58, 31.48], [-8.7, 6.08, 29.93], [-6.52, 5.2, 29.6], [-0.14, 3.09, 28.15], [-0.24, 5.31, 27.74]], "relaxed_positions_A": [[-6.06, 0.01, 7.17], [-6.05, 3.24, 8.58], [-4.54, 0.0, 8.32], [-4.54, 2.02, 8.37], [-4.54, 4.47, 8.36], [-6.06, 6.48, 9.73], [-6.05, 3.25, 10.49], [-6.05, 0.0, 11.7], [-4.54, 3.24, 11.78], [-4.54, 5.2, 11.74], [-4.54, 1.29, 11.73], [-6.05, 3.24, 13.03], [-6.05, 0.0, 13.72], [-6.05, 3.24, 15.0], [-4.54, 0.0, 15.0], [-4.54, 1.96, 15.0], [-4.54, 4.52, 15.0], [-6.05, 0.0, 16.28], [-6.05, 3.24, 16.96], [-6.05, 0.0, 18.24], [-4.54, 3.24, 18.24], [-4.54, 5.21, 18.24], [-4.54, 1.28, 18.24], [-6.05, 3.24, 19.52], [-6.05, 0.0, 20.2], [-6.05, 3.24, 21.51], [-4.53, 0.0, 21.47], [-4.54, 1.96, 21.48], [-4.53, 4.53, 21.5], [-6.06, 0.0, 22.74], [-6.05, 3.22, 23.48], [-6.06, 6.46, 24.65], [-4.52, 3.26, 24.86], [-4.53, 5.25, 24.73], [-4.59, 1.27, 24.82], [-6.01, 3.45, 26.01], [-3.03, 0.01, 7.17], [-3.02, 3.24, 8.58], [-1.52, 0.0, 8.32], [-1.51, 2.02, 8.37], [-1.51, 4.47, 8.36], [-3.03, 6.48, 9.73], [-3.03, 3.25, 10.49], [-3.03, 0.0, 11.7], [-1.51, 3.24, 11.78], [-1.51, 5.2, 11.74], [-1.51, 1.29, 11.73], [-3.03, 3.24, 13.03], [-3.03, 0.0, 13.72], [-3.03, 3.24, 15.0], [-1.51, 0.0, 15.0], [-1.51, 1.96, 15.0], [-1.51, 4.52, 15.0], [-3.03, 0.0, 16.28], [-3.03, 3.24, 16.96], [-3.03, 0.0, 18.24], [-1.51, 3.24, 18.24], [-1.51, 5.21, 18.24], [-1.51, 1.28, 18.24], [-3.03, 3.24, 19.52], [-3.03, 0.0, 20.2], [-3.03, 3.24, 21.51], [-1.51, 0.0, 21.49], [-1.51, 1.96, 21.5], [-1.52, 4.53, 21.51], [-3.03, 0.03, 22.78], [-3.03, 3.2, 23.5], [-3.05, 0.02, 24.75], [-1.51, 3.22, 24.8], [-1.52, 5.22, 24.78], [-1.53, 1.23, 24.85], [-2.98, 3.34, 26.08], [-0.0, 0.01, 7.17], [-9.08, 3.24, 8.58], [-7.57, 0.0, 8.32], [-7.56, 2.02, 8.37], [-7.56, 4.47, 8.36], [-0.0, 6.48, 9.73], [-0.0, 3.25, 10.49], [-9.08, 0.0, 11.7], [-7.57, 3.24, 11.78], [-7.57, 5.2, 11.74], [-7.57, 1.29, 11.73], [0.0, 3.24, 13.03], [0.0, 0.0, 13.72], [0.0, 3.24, 15.0], [-7.57, 0.0, 15.0], [-7.57, 1.96, 15.0], [-7.57, 4.52, 15.0], [0.0, 0.0, 16.28], [0.0, 3.24, 16.96], [0.0, 0.0, 18.24], [-7.57, 3.24, 18.24], [-7.57, 5.21, 18.24], [-7.57, 1.28, 18.24], [0.0, 3.24, 19.52], [0.0, 0.0, 20.2], [-9.07, 3.25, 21.51], [-7.57, 0.0, 21.46], [-7.57, 1.96, 21.48], [-7.57, 4.53, 21.49], [-9.08, 0.02, 22.78], [-9.06, 3.23, 23.48], [-0.01, -0.01, 24.74], [-7.52, 3.23, 24.87], [-7.59, 5.23, 24.81], [-7.54, 1.22, 24.85], [-0.01, 3.03, 25.99], [-2.8, 1.57, 47.72], [-0.83, 1.11, 48.8], [-3.38, 3.95, 46.74], [-3.92, 6.4, 46.63], [-2.98, 1.31, 45.16], [-0.73, 1.24, 44.59], [-2.92, 4.64, 42.88], [-3.64, 0.34, 42.88], [-2.92, 1.4, 40.97], [-0.61, 1.42, 40.97], [-2.92, 4.64, 39.06], [-3.64, 0.34, 39.06], [-2.92, 1.4, 37.15], [-0.61, 1.42, 37.15], [-2.92, 4.64, 35.24], [-3.64, 0.34, 35.24], [-2.92, 1.4, 33.33], [-0.61, 1.42, 33.33], [-2.71, 4.83, 31.62], [-3.77, 0.32, 31.46], [-3.34, 1.32, 29.43], [-0.94, 1.54, 29.55], [-2.26, 4.48, 27.9], [-3.47, 0.06, 27.41], [-5.82, 3.73, 47.72], [-3.86, 3.28, 48.8], [-6.41, 6.11, 46.74], [-6.95, 2.08, 46.63], [-6.01, 3.47, 45.16], [-3.76, 3.4, 44.59], [-5.94, 0.32, 42.88], [-6.66, 2.5, 42.88], [-5.94, 3.56, 40.97], [-3.64, 3.58, 40.97], [-5.94, 0.32, 39.06], [-6.66, 2.5, 39.06], [-5.94, 3.56, 37.15], [-3.64, 3.58, 37.15], [-5.94, 0.32, 35.24], [-6.66, 2.5, 35.24], [-5.94, 3.56, 33.33], [-3.64, 3.58, 33.33], [-6.42, 0.24, 31.15], [-6.55, 2.46, 31.46], [-5.51, 2.84, 29.03], [-3.53, 3.65, 29.55], [-5.43, 0.38, 28.43], [-7.15, 1.8, 28.02], [-8.85, 5.89, 47.72], [-6.88, 5.44, 48.8], [-0.36, 1.79, 46.74], [-0.9, 4.24, 46.63], [-9.03, 5.63, 45.16], [-6.79, 5.57, 44.59], [-8.97, 2.48, 42.88], [-0.61, 4.67, 42.88], [-8.97, 5.72, 40.97], [-6.66, 5.75, 40.97], [-8.97, 2.48, 39.06], [-0.61, 4.67, 39.06], [-8.97, 5.72, 37.15], [-6.66, 5.75, 37.15], [-8.97, 2.48, 35.24], [-0.61, 4.67, 35.24], [-8.97, 5.72, 33.33], [-6.66, 5.75, 33.33], [-8.65, 1.74, 31.31], [-0.5, 4.57, 31.42], [-8.7, 6.09, 29.89], [-6.52, 5.19, 29.54], [-0.14, 3.13, 28.17], [-0.22, 5.36, 27.63]], "largest_force_eV_per_A": 0.018}, "run_times": ["structure search with the learned potential PET-MAD and D3 (180 atoms): 272 s on 16 vCPUs (Intel Xeon).", "r²SCAN+rVV10 potentials and edges of a bulk crystal in our DFT code, 2 runs (2 to 6 atoms): 3 to 4 s each on 16 vCPUs (AMD EPYC).", "HSE06 band edges of a bulk crystal in our DFT code, 2 runs (2 to 6 atoms): 5 s each on 16 vCPUs (AMD EPYC, Intel Xeon).", "r²SCAN+rVV10 relaxation of a slab in our DFT code, 3 runs (72 to 180 atoms): 69 to 646 s each on 16 vCPUs (AMD EPYC).", "r²SCAN+rVV10 single point of a slab in our DFT code, 3 runs (72 to 180 atoms): 59 to 389 s each on 16 vCPUs (AMD EPYC)."]}